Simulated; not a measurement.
{"series": "Paramagnetic Os on a site of a group-IV crystal, at the charge -1, with S = 1/2", "what_changes": "the host or the site, and with them perhaps the atom that holds the spin", "about": "These values are gathered from the members' own records, and the series may have further members that aren't given here. A pair of members is compared in the methods that have both. The methods disagree on it if two put it in opposite orders, each by more than any stated margin, and it's otherwise too close to tell if one is within that margin. Signs are counted likewise. A percentage is null where the mean size is within the margin. Agreement between methods doesn't show that they're right.", "quantities": [{"quantity": "the isotropic hyperfine coupling of ¹⁸⁹Os, in MHz", "methods_and_checks": ["These are calculated by DFT in VASP, in HSE06, a dielectric-dependent PBE0, r²SCAN and PBEsol, all at HSE06's static structure, with no spin–orbit coupling. Even in the hybrids, a small isotropic part can be off by tens of per cent or more for that reason, as each record's tests on radicals show. Each cell has one k-point. For the same spin density a coupling goes as 1/S. Against measured couplings, HSE06's median error in size was 7% for nuclei other than transition-metal guests' own, which passed our check, and 39% for those, which missed it: d³ and d⁵ ions were too small, and the d⁷ and d⁸ ions of Co, Ni and Cu too large."], "members": [{"member": "Os_C(-1) in diamond", "note": "the PAW file's error in its metal's a is large", "HSE06": 5.48, "DD-PBE0": 5.95, "PBEsol": 28.6}, {"member": "Os_Ge(-1) in germanium", "note": "its one k-point may be rough; the PAW file's error in its metal's a is large; its spin is spread widely. In PBEsol this coupling differs between the one k-point and a mesh by 199% of the larger.", "HSE06": -57.6, "DD-PBE0": -38.2, "PBEsol": -16.7}, {"member": "Os_Si(-1) in 4H-SiC", "note": "on the hexagonal site of Si; the PAW file's error in its metal's a is large", "HSE06": -72.6, "DD-PBE0": -68.7, "PBEsol": -21.6}], "agreement": {"margin": 1.0, "all methods": {"on_each_member's_sign": {"agree": 3, "disagree": 0}, "on_each_pair's_order": {"agree": 3, "disagree": 0}}, "DD-PBE0 against HSE06": {"on_each_member's_sign": {"agree": 3, "disagree": 0}, "on_each_pair's_order": {"agree": 3, "disagree": 0}, "mean_difference": 7.92, "mean_absolute_difference_as_percent_of_the_mean_size": 17.5, "mean_absolute_difference_in_changes_between_members_as_percent_of_their_mean_size": 24.2}, "PBEsol against HSE06": {"on_each_member's_sign": {"agree": 3, "disagree": 0}, "on_each_pair's_order": {"agree": 3, "disagree": 0}, "mean_difference": 38.3, "mean_absolute_difference_as_percent_of_the_mean_size": 84.8, "mean_absolute_difference_in_changes_between_members_as_percent_of_their_mean_size": 35.7}}}, {"quantity": "the net spin in the space that is nearer to the guest than to any other atom, in electrons", "methods_and_checks": ["These are calculated by DFT in VASP, in HSE06, a dielectric-dependent PBE0, r²SCAN and PBEsol, all at HSE06's static structure, with no spin–orbit coupling. Even in the hybrids, a small isotropic part can be off by tens of per cent or more for that reason, as each record's tests on radicals show. Each cell has one k-point. For the same spin density a coupling goes as 1/S. Against measured couplings, HSE06's median error in size was 7% for nuclei other than transition-metal guests' own, which passed our check, and 39% for those, which missed it: d³ and d⁵ ions were too small, and the d⁷ and d⁸ ions of Co, Ni and Cu too large."], "members": [{"member": "Os_C(-1) in diamond", "note": "the PAW file's error in its metal's a is large", "HSE06": 0.288, "DD-PBE0": 0.27, "r²SCAN": 0.229, "PBEsol": 0.203}, {"member": "Os_Ge(-1) in germanium", "note": "its one k-point may be rough; the PAW file's error in its metal's a is large; its spin is spread widely", "HSE06": 0.386, "DD-PBE0": 0.267, "r²SCAN": 0.326, "PBEsol": 0.171}, {"member": "Os_Si(-1) in 4H-SiC", "note": "on the hexagonal site of Si; the PAW file's error in its metal's a is large", "HSE06": 0.378, "DD-PBE0": 0.348, "r²SCAN": 0.351, "PBEsol": 0.288}], "agreement": {"margin": 0.02, "all methods": {"on_each_member's_sign": {"agree": 3, "disagree": 0}, "on_each_pair's_order": {"agree": 1, "disagree": 1, "too_close_to_tell": 1}}, "DD-PBE0 against HSE06": {"on_each_member's_sign": {"agree": 3, "disagree": 0}, "on_each_pair's_order": {"agree": 1, "disagree": 0, "too_close_to_tell": 2}, "mean_difference": -0.0557, "mean_absolute_difference_as_percent_of_the_mean_size": 15.9, "mean_absolute_difference_in_changes_between_members_as_percent_of_their_mean_size": 103.1}, "r²SCAN against HSE06": {"on_each_member's_sign": {"agree": 3, "disagree": 0}, "on_each_pair's_order": {"agree": 2, "disagree": 0, "too_close_to_tell": 1}, "mean_difference": -0.0487, "mean_absolute_difference_as_percent_of_the_mean_size": 13.9, "mean_absolute_difference_in_changes_between_members_as_percent_of_their_mean_size": 33.7}, "PBEsol against HSE06": {"on_each_member's_sign": {"agree": 3, "disagree": 0}, "on_each_pair's_order": {"agree": 1, "disagree": 1, "too_close_to_tell": 1}, "mean_difference": -0.13, "mean_absolute_difference_as_percent_of_the_mean_size": 37.1, "mean_absolute_difference_in_changes_between_members_as_percent_of_their_mean_size": 132.7}}}]}